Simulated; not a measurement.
{"material": "Fm-3m TaC(100) on F-43m ErAuSn(100)", "family": "metals on semiconductors and insulators", "design": {"substrate": "ErAuSn", "film": "TaC", "fit": 1}, "method": "One abrupt interface between two stoichiometric slabs in vacuum, at 0 K, with the film strained to the substrate. Indices are on the axes of each space group's standard setting. Each crystal was relaxed beforehand in r²SCAN+rVV10 in VASP. The learned potential PET-MAD ranked its faces and endings, and with D3 chose the arrangement, and but for magnetic metals and some other magnets set the film's thinning and inner displacements and each slab's far face, which DFT holds as they are. r²SCAN+rVV10 in our DFT code (PAW, 480 eV, dipole correction) relaxed up to 6 Å on each side of the interface, and the same atoms of each slab alone, for up to three pairs of endings. The values are those of the pair with the highest work of separation less the cost of its two cuts, which is the potential's less what the bare slabs gain in DFT. Band edges are those of the unstrained bulk crystals in HSE06, plus any spin–orbit shift from r²SCAN in VASP, lined up by the atoms' potentials in each slab's middle, and followed to the interface along any field there.", "check_against_measurements": {"summary": "The barriers were compared with published measurements on 249 pairs, whatever face was measured and with a pair's two barriers related by its measured gap, and were 0.45 eV off for electrons and 0.53 for holes (root mean square), with the largest misses on wide gaps. Their differences between two substrates under one metal beat predicting none, though for electrons only narrowly without the gaps of over 5 eV, but those between two metals on one substrate didn't: they were 0.44 eV off against 0.38, though 70% of those measured at 0.2 eV or more had the right sign. The works were compared with those of 62 pairs, mostly from liquid drops on ceramics or glass and then raised by 28% (the median by which the solid metals' calculated surface energies exceed their liquids' measured surface tensions), and were 0.76 J/m² too high on average, most of all on nitrides, SiC and diamond, and their differences were worse than predicting none (1.04 against 0.54 J/m²). The dipole is unchecked. Where two metals' barriers were calculated to differ by 0.65 eV or more, the measured difference was typically a third of that, so a ranking of metals is the calculation's, and may not hold in real contacts. The 25 electron barriers that were calculated at 0.6 eV or less, with 1.5 eV or more for holes, were 0.5 eV too low on average. About a fifth of the library was added after this comparison: most of its magnets, ordered alloys and semimetals, every crystal of over 24 atoms, and those with Pr, Nd or a noble gas. Eleven electron barriers with those metals, seven of them Cr's, were then 0.77 eV off, or 0.43 without Cr on BN, which was 2.2 eV too low. Three more were stopped unfinished.", "properties": {"electron barrier": {"bar": "missed, with an error in a change of substrate of 0.63 eV, against a bar of 0.40 and 1.31 for predicting no change", "least_change_taken_as_resolved": "0.65 eV"}, "hole barrier": {"bar": "missed, with an error in a change of substrate of 0.80 eV, against a bar of 0.40 and 1.71 for predicting no change", "least_change_taken_as_resolved": "0.8 eV"}}, "failed": {"a barrier's change between two metals on one substrate": "an error of 0.44 eV, against a bar of 0.40 and 0.38 for predicting no change", "work of separation": "an error in a change of 1.04 J/m², against a bar of 0.45 and 0.54 for predicting no change"}}, "warnings": ["The 4f electrons of Er are held in the core, as for a trivalent atom, by pslibrary's PAW files with an added f projector that was set by agreement with VASP.", "Nothing tests how far the two crystals would react in time, or whether this interface could be grown. Other faces, endings or oxygen contents can give very different values."], "caution": "Some of these results are doubtful; see the notes after them.", "substrate": {"formula": "ErAuSn", "space_group": "F-43m", "lattice_lengths_A": [6.618, 6.618, 6.618], "face": "(100)", "cells_in_the_ending": 2, "outer_planes_before_relaxing": "Au, Er₂Sn₂ at 1.7 Å", "on_the_relaxed_bare_face": "each element's outermost atom lies at a depth of 0.0 Å for Au, 1.0 Å for Sn and 1.2 Å for Er", "hse06_gap_eV": 0.03, "r2scan_rvv10_gap_without_spin_orbit_coupling_eV": 0.1, "spin_orbit_coupling_included": true, "bare_ionisation_energy_eV": 3.85, "bare_electron_affinity_eV": 3.82}, "film": {"formula": "TaC", "space_group": "Fm-3m", "lattice_lengths_A": [4.455, 4.455, 4.455], "face": "(100)", "cells_in_the_ending": 1, "outer_planes_before_relaxing": "TaC, TaC at 2.2 Å", "on_the_relaxed_bare_face": "each element's outermost atom lies at a depth of 0.0 Å for C and 0.2 Å for Ta", "note": "The lattice lengths are the unstrained crystal's, and the bare levels the strained film's.", "bare_work_function_eV": 3.69}, "fit": "9 cells of TaC(100) on 4 of ErAuSn(100), with [01-1] along [01-1], in 87.6 Å² and 192 atoms; the film is strained by −1.0% and −1.0% in the plane and +0.5% along its normal", "values": {"electron_barrier_eV": 0.15, "hole_barrier_eV": -0.13, "work_of_separation_J_per_m2": 1.41, "shortest_distance_across_A": 2.19, "interface_dipole_eV": -0.28}, "standard_errors": {"electron_barrier_eV": 0.2, "hole_barrier_eV": 0.2, "interface_dipole_eV": 0.2}, "definitions": {"electron_barrier_eV": "The substrate's conduction edge less the Fermi level.", "hole_barrier_eV": "The Fermi level less the substrate's valence edge.", "work_of_separation_J_per_m2": "The energy to part the interface into two relaxed slabs, with the film still strained.", "shortest_distance_across_A": "The shortest distance between an atom of the substrate and one of the film.", "interface_dipole_eV": "How far joining raises the film's levels against the substrate's, from where a common vacuum level puts them.", "standard_errors": "Rough allowances for tied endings, a field in a slab, charge in r²SCAN's bands or a semimetal's gap on the k-mesh. They aren't statistical, and leave out the method's own error."}, "search": ["the learned potential PET-MAD, with D3's dispersion, relaxed 32 placings, and has a work of separation of 1.31 J/m² for this one", "ErAuSn(100) is made neutral by a partly filled outer plane, and ends, before relaxing and in 2 cells of its face, in Au, Er₂Sn₂ at 1.7 Å", "TaC ends, before relaxing and in one cell of its face, in TaC, TaC at 2.2 Å", "the potential has no spin, and was given Y in place of Er"], "other_endings": [], "bonding": "shortest distance across 2.19 Å (C–Au, the film's atom first); contacts within 1.17 times their covalent radii and 0.7 Å of both atoms' shortest: C–Au 2.3 per nm² at 2.19–2.22 Å, C–Er 3.4 per nm² at 2.60–3.02 Å, Ta–Au 2.3 per nm² at 2.73–2.75 Å, Ta–Sn 4.6 per nm² at 3.33–3.55 Å, Ta–Er 2.3 per nm² at 3.37–3.40 Å", "structure": {"cell_A": [[0.0, 9.359, 0.0], [-9.359, 0.0, 0.0], [0.0, 0.0, 50.4]], "symbols": "Au Er Sn Er Sn Au Au Er Sn Er Sn Au Au Er Sn Er Sn Au Au Er Sn Er Sn Au Au Er Sn Er Sn Au Au Er Sn Er Sn Au Au Er Sn Er Sn Au Au Er Sn Er Sn Au Au Er Sn Er Sn Au Au Er Sn Er Sn Au Au Er Sn Er Sn Au Au Er Sn Er Sn Au Au Er Sn Er Sn Au Au Er Sn Er Sn Au Ta C Ta C Ta C Ta C Ta C Ta C Ta C Ta C Ta C Ta C Ta C Ta C Ta C Ta C Ta C Ta C Ta C Ta C Ta C Ta C Ta C Ta C Ta C Ta C Ta C Ta C Ta C Ta C Ta C Ta C Ta C Ta C Ta C Ta C Ta C Ta C Ta C Ta C Ta C Ta C Ta C Ta C Ta C Ta C Ta C Ta C Ta C Ta C Ta C Ta C Ta C Ta C Ta C Ta C", "substrate_atoms": 84, "positions_from_the_learned_potential_A": [[-2.34, 4.68, 7.35], [-0.21, 0.01, 8.66], [-2.34, 2.26, 8.57], [-9.16, 4.68, 8.67], [-7.02, 2.42, 8.57], [-0.0, 7.02, 10.33], [-0.0, 2.34, 10.33], [-2.34, 7.02, 12.0], [-9.35, 4.68, 12.01], [-2.34, 2.34, 12.0], [-0.01, 0.0, 12.01], [-2.34, 4.68, 13.69], [-7.02, 4.68, 13.69], [-9.36, 0.0, 15.35], [-2.34, 2.34, 15.35], [-9.36, 4.68, 15.35], [-7.02, 2.34, 15.35], [-9.36, 7.02, 17.0], [-9.36, 2.34, 17.0], [-7.02, 2.34, 18.66], [-9.36, 4.68, 18.66], [-2.34, 2.34, 18.66], [-9.36, 0.0, 18.66], [-2.34, 4.68, 20.31], [-7.02, 4.68, 20.31], [-9.36, 0.0, 21.97], [-2.34, 2.34, 21.97], [-0.0, 4.68, 21.97], [-7.02, 2.34, 21.97], [-9.36, 7.02, 23.62], [-9.36, 2.34, 23.62], [-7.01, 2.36, 25.26], [-0.03, 4.69, 25.33], [-2.34, 2.34, 25.34], [-0.02, 9.35, 25.34], [-2.43, 4.67, 27.08], [-6.98, 4.67, 26.98], [-9.24, 9.28, 28.95], [-2.24, 2.28, 28.74], [-0.02, 5.22, 28.54], [-6.96, 2.2, 28.44], [-9.13, 2.77, 29.77], [-7.02, 9.36, 7.35], [-4.89, 4.68, 8.66], [-7.02, 6.94, 8.57], [-4.48, 0.0, 8.67], [-2.34, 7.1, 8.57], [-4.68, 2.35, 10.33], [-4.68, 7.02, 10.33], [-7.02, 2.34, 12.0], [-4.67, 0.0, 12.01], [-7.02, 7.02, 12.0], [-4.69, 4.68, 12.01], [-7.02, 0.0, 13.69], [-2.34, 0.0, 13.69], [-4.68, 4.68, 15.35], [-7.02, 7.02, 15.35], [-4.68, 0.0, 15.35], [-2.34, 7.02, 15.35], [-4.68, 2.34, 17.0], [-4.68, 7.02, 17.0], [-2.34, 7.02, 18.66], [-4.68, 0.0, 18.66], [-7.02, 7.02, 18.66], [-4.68, 4.68, 18.66], [-7.02, 0.0, 20.31], [-2.34, 0.0, 20.31], [-4.68, 4.68, 21.97], [-7.02, 7.02, 21.97], [-4.68, 0.0, 21.97], [-2.34, 7.02, 21.97], [-4.68, 2.34, 23.62], [-4.68, 7.02, 23.62], [-2.34, 7.03, 25.35], [-4.64, 0.01, 25.34], [-7.02, 6.98, 25.27], [-4.66, 4.67, 25.33], [-7.0, 9.34, 26.87], [-2.31, 0.02, 27.09], [-4.73, 4.09, 28.87], [-7.05, 7.13, 28.5], [-4.73, 0.15, 28.94], [-2.41, 7.12, 28.73], [-4.83, 6.72, 29.81], [-5.34, 0.13, 42.81], [-6.9, 1.69, 43.05], [-6.9, 7.93, 40.67], [-5.34, 0.13, 40.75], [-5.34, 0.13, 38.5], [-3.78, 7.93, 38.5], [-6.9, 7.94, 36.23], [-5.34, 0.13, 36.22], [-5.37, 0.15, 33.92], [-6.9, 7.94, 33.92], [-6.93, 7.93, 31.74], [-5.3, 0.14, 31.56], [-5.34, 3.25, 42.81], [-6.9, 4.81, 43.05], [-6.9, 1.69, 40.67], [-5.34, 3.25, 40.75], [-5.34, 3.25, 38.5], [-3.78, 1.69, 38.5], [-6.89, 1.68, 36.22], [-5.34, 3.25, 36.25], [-5.36, 3.21, 33.99], [-6.9, 1.69, 33.89], [-6.87, 1.71, 31.65], [-5.31, 3.32, 31.59], [-5.34, 6.37, 42.81], [-6.9, 7.93, 43.05], [-6.9, 4.81, 40.67], [-5.34, 6.37, 40.75], [-5.34, 6.37, 38.5], [-3.78, 4.81, 38.5], [-6.9, 4.81, 36.25], [-5.35, 6.37, 36.29], [-5.36, 6.41, 34.1], [-6.9, 4.81, 34.02], [-6.91, 4.82, 31.94], [-5.34, 6.37, 31.88], [-2.22, 0.13, 42.81], [-3.78, 1.69, 43.05], [-3.78, 7.93, 40.67], [-2.22, 0.13, 40.75], [-2.22, 0.13, 38.5], [-0.66, 7.93, 38.5], [-3.79, 7.94, 36.27], [-2.22, 0.13, 36.3], [-2.23, 0.14, 34.09], [-3.79, 7.94, 34.07], [-3.69, 7.97, 31.98], [-2.21, 0.13, 31.74], [-2.22, 3.25, 42.81], [-3.78, 4.81, 43.05], [-3.78, 1.69, 40.67], [-2.22, 3.25, 40.75], [-2.22, 3.25, 38.5], [-0.66, 1.69, 38.5], [-3.79, 1.69, 36.24], [-2.23, 3.25, 36.32], [-2.24, 3.23, 34.14], [-3.79, 1.69, 33.98], [-3.75, 1.75, 31.85], [-2.22, 3.28, 31.85], [-2.22, 6.37, 42.81], [-3.78, 7.93, 43.05], [-3.78, 4.81, 40.67], [-2.22, 6.37, 40.75], [-2.22, 6.37, 38.5], [-0.66, 4.81, 38.5], [-3.79, 4.81, 36.28], [-2.22, 6.37, 36.32], [-2.21, 6.38, 34.15], [-3.8, 4.81, 34.07], [-3.73, 4.83, 32.02], [-2.21, 6.35, 31.85], [-8.46, 0.13, 42.81], [-0.66, 1.69, 43.05], [-0.66, 7.93, 40.67], [-8.46, 0.13, 40.75], [-8.46, 0.13, 38.5], [-6.9, 7.93, 38.5], [-0.65, 7.93, 36.25], [-8.46, 0.13, 36.24], [-8.42, 0.13, 33.96], [-0.65, 7.94, 34.02], [-0.67, 7.87, 31.93], [-8.5, 0.12, 31.59], [-8.46, 3.25, 42.81], [-0.66, 4.81, 43.05], [-0.66, 1.69, 40.67], [-8.46, 3.25, 40.75], [-8.46, 3.25, 38.5], [-6.9, 1.69, 38.5], [-0.65, 1.69, 36.27], [-8.45, 3.25, 36.29], [-8.44, 3.2, 34.09], [-0.66, 1.68, 34.08], [-0.75, 1.64, 32.0], [-8.46, 3.26, 31.81], [-8.46, 6.37, 42.81], [-0.66, 7.93, 43.05], [-0.66, 4.81, 40.67], [-8.46, 6.37, 40.75], [-8.46, 6.37, 38.5], [-6.9, 4.81, 38.5], [-0.65, 4.81, 36.27], [-8.46, 6.37, 36.28], [-8.44, 6.4, 34.07], [-0.65, 4.8, 34.07], [-0.68, 4.81, 32.02], [-8.47, 6.33, 31.69]], "relaxed_positions_A": [[-2.34, 4.68, 7.35], [-0.21, 0.01, 8.66], [-2.34, 2.26, 8.57], [-9.16, 4.68, 8.67], [-7.02, 2.42, 8.57], [-0.0, 7.02, 10.33], [-0.0, 2.34, 10.33], [-2.34, 7.02, 12.0], [-9.35, 4.68, 12.01], [-2.34, 2.34, 12.0], [-0.01, 0.0, 12.01], [-2.34, 4.68, 13.69], [-7.02, 4.68, 13.69], [-9.36, 0.0, 15.35], [-2.34, 2.34, 15.35], [-9.36, 4.68, 15.35], [-7.02, 2.34, 15.35], [-9.36, 7.02, 17.0], [-9.36, 2.34, 17.0], [-7.02, 2.34, 18.66], [-9.36, 4.68, 18.66], [-2.34, 2.34, 18.66], [-9.36, 0.0, 18.66], [-2.34, 4.68, 20.31], [-7.02, 4.68, 20.31], [-9.36, 0.0, 21.97], [-2.34, 2.34, 21.97], [0.0, 4.68, 21.97], [-7.02, 2.34, 21.97], [-9.36, 7.02, 23.62], [-9.36, 2.34, 23.62], [-7.02, 2.35, 25.2], [-0.02, 4.69, 25.29], [-2.34, 2.34, 25.3], [-0.02, 9.36, 25.31], [-2.36, 4.68, 26.98], [-7.01, 4.68, 26.87], [-9.2, 9.31, 28.85], [-2.27, 2.23, 28.65], [-0.01, 5.31, 28.54], [-6.93, 2.22, 28.35], [-9.16, 2.8, 29.6], [-7.02, 9.36, 7.35], [-4.89, 4.68, 8.66], [-7.02, 6.94, 8.57], [-4.48, 0.0, 8.67], [-2.34, 7.1, 8.57], [-4.68, 2.35, 10.33], [-4.68, 7.02, 10.33], [-7.02, 2.34, 12.0], [-4.67, 0.0, 12.01], [-7.02, 7.02, 12.0], [-4.69, 4.68, 12.01], [-7.02, 0.0, 13.69], [-2.34, 0.0, 13.69], [-4.68, 4.68, 15.35], [-7.02, 7.02, 15.35], [-4.68, 0.0, 15.35], [-2.34, 7.02, 15.35], [-4.68, 2.34, 17.0], [-4.68, 7.02, 17.0], [-2.34, 7.02, 18.66], [-4.68, 0.0, 18.66], [-7.02, 7.02, 18.66], [-4.68, 4.68, 18.66], [-7.02, 0.0, 20.31], [-2.34, 0.0, 20.31], [-4.68, 4.68, 21.97], [-7.02, 7.02, 21.97], [-4.68, 0.0, 21.97], [-2.34, 7.02, 21.97], [-4.68, 2.34, 23.62], [-4.68, 7.02, 23.62], [-2.34, 7.03, 25.3], [-4.65, 0.0, 25.31], [-7.02, 7.01, 25.21], [-4.66, 4.68, 25.29], [-7.01, 9.36, 26.78], [-2.33, 0.02, 27.0], [-4.68, 4.08, 28.64], [-7.06, 7.14, 28.38], [-4.8, 0.11, 28.87], [-2.37, 7.17, 28.64], [-4.83, 6.64, 29.63], [-5.39, 0.08, 42.66], [-6.95, 1.64, 42.89], [-6.95, 7.87, 40.51], [-5.39, 0.07, 40.59], [-5.39, 0.07, 38.34], [-3.83, 7.87, 38.34], [-6.97, 7.85, 36.06], [-5.41, 0.06, 36.1], [-5.39, 0.11, 33.85], [-6.94, 7.9, 33.81], [-6.98, 7.85, 31.65], [-5.36, 0.08, 31.41], [-5.39, 3.2, 42.66], [-6.95, 4.76, 42.89], [-6.95, 1.63, 40.51], [-5.39, 3.19, 40.59], [-5.39, 3.19, 38.34], [-3.83, 1.63, 38.34], [-6.93, 1.64, 36.06], [-5.41, 3.2, 36.12], [-5.38, 3.15, 33.91], [-6.98, 1.61, 33.8], [-6.94, 1.65, 31.63], [-5.39, 3.23, 31.45], [-5.39, 6.32, 42.66], [-6.95, 7.88, 42.89], [-6.95, 4.75, 40.51], [-5.39, 6.31, 40.59], [-5.39, 6.31, 38.34], [-3.83, 4.75, 38.34], [-6.97, 4.77, 36.08], [-5.37, 6.32, 36.13], [-5.46, 6.32, 33.92], [-6.94, 4.74, 33.84], [-6.95, 4.75, 31.77], [-5.4, 6.31, 31.72], [-2.27, 0.08, 42.66], [-3.83, 1.64, 42.89], [-3.83, 7.87, 40.51], [-2.27, 0.07, 40.59], [-2.27, 0.07, 38.34], [-0.71, 7.87, 38.34], [-3.82, 7.89, 36.08], [-2.27, 0.06, 36.15], [-2.3, 0.1, 33.94], [-3.84, 7.85, 33.9], [-3.74, 7.89, 31.82], [-2.27, 0.06, 31.6], [-2.27, 3.2, 42.66], [-3.83, 4.76, 42.89], [-3.83, 1.63, 40.51], [-2.27, 3.19, 40.59], [-2.27, 3.19, 38.34], [-0.71, 1.63, 38.34], [-3.84, 1.64, 36.07], [-2.26, 3.2, 36.16], [-2.31, 3.15, 33.97], [-3.85, 1.62, 33.85], [-3.81, 1.69, 31.71], [-2.28, 3.21, 31.69], [-2.27, 6.32, 42.66], [-3.83, 7.88, 42.89], [-3.83, 4.75, 40.51], [-2.27, 6.31, 40.59], [-2.27, 6.31, 38.34], [-0.71, 4.75, 38.34], [-3.83, 4.73, 36.1], [-2.29, 6.3, 36.16], [-2.22, 6.33, 33.97], [-3.84, 4.78, 33.89], [-3.79, 4.77, 31.81], [-2.27, 6.29, 31.69], [-8.51, 0.08, 42.66], [-0.71, 1.64, 42.89], [-0.71, 7.87, 40.51], [-8.51, 0.07, 40.59], [-8.51, 0.07, 38.34], [-6.95, 7.87, 38.34], [-0.7, 7.85, 36.07], [-8.51, 0.08, 36.1], [-8.51, 0.03, 33.85], [-0.72, 7.89, 33.86], [-0.74, 7.8, 31.73], [-8.55, 0.06, 31.4], [-8.51, 3.2, 42.66], [-0.71, 4.76, 42.89], [-0.71, 1.63, 40.51], [-8.51, 3.19, 40.59], [-8.51, 3.19, 38.34], [-6.95, 1.63, 38.34], [-0.75, 1.63, 36.08], [-8.52, 3.17, 36.12], [-8.48, 3.2, 33.92], [-0.69, 1.63, 33.9], [-0.8, 1.59, 31.83], [-8.5, 3.19, 31.69], [-8.51, 6.32, 42.66], [-0.71, 7.88, 42.89], [-0.71, 4.75, 40.51], [-8.51, 6.31, 40.59], [-8.51, 6.31, 38.34], [-6.95, 4.75, 38.34], [-0.7, 4.77, 36.1], [-8.51, 6.31, 36.14], [-8.5, 6.32, 33.93], [-0.72, 4.72, 33.88], [-0.74, 4.73, 31.81], [-8.52, 6.27, 31.5]], "largest_force_eV_per_A": 0.079}, "notes_on_the_results": {"known_limit": "Against measurements of liquid metals on crystals with a gap, this method's works of separation did worse than predicting no change. They are those of ideal, clean faces, and can be many times the measured ones, above all on diamond, SiC and nitrides. Where our DFT code holds a lanthanide's 4f shell in the core, it uses pslibrary's PAW files with an added f projector. That projector was set by agreement with VASP, so a repeat in VASP isn't wholly independent. ", "warnings": ["ErAuSn's bare levels, and so the dipole, are those of its partly filled plane, and may be far from a real surface's. So may the line-up, where the crystals hardly bond.", "r²SCAN all but closes ErAuSn's gap, so its edges are less sure.", "The Fermi level has reached r²SCAN's own conduction band, whose carriers hold it back, so the barriers are less sure. The edges are read just behind the relaxed atoms.", "A negative barrier's size isn't reliable, since the edges were corrected after the charge had settled, and the k-mesh misses the band's extremum. It means that there is little or no barrier, and that the other is about the gap."]}, "run_times": ["structure search with the learned potential PET-MAD and D3 (192 atoms): 225 s on 16 vCPUs (AMD EPYC).", "r²SCAN+rVV10 potentials and edges of a bulk crystal in our DFT code (3 atoms): 11 s on 16 vCPUs (AMD EPYC).", "HSE06 band edges of a bulk crystal in our DFT code (3 atoms): 78 s on 16 vCPUs (Intel Xeon).", "r²SCAN+rVV10 relaxation of a slab in our DFT code, 3 runs (84 to 192 atoms): 92 to 1,607 s each on 16 vCPUs (AMD EPYC, Intel Xeon).", "r²SCAN+rVV10 single point of a slab in our DFT code (192 atoms): 899 s on 60 vCPUs (Intel Xeon).", "r²SCAN+rVV10 single point of a slab in our DFT code, 2 runs (84 to 108 atoms): 192 to 385 s each on 16 vCPUs (Intel Xeon)."]}